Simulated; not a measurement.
{"series": "Wet etching by two HF, with 3 further water molecules: M(OH)₂(H₂O)–OM(OH)₂(H₂O)", "what_changes": "the element M", "about": "These values are gathered from the members' own records, and the series may have further members that aren't given here. A pair of members is compared in the methods that have both. The methods disagree on it if two put it in opposite orders, each by more than any stated margin, and it's otherwise too close to tell if one is within that margin. Signs are counted likewise. A percentage is null where the mean size is within the margin. Agreement between methods doesn't show that they're right.", "quantities": [{"quantity": "the free-energy barrier at 25 °C, in kJ/mol, as the largest rise from the separate reactants, their complex or an intermediate", "methods_and_checks": ["Each cluster is a free molecule, whose name gives the bond that breaks after a dash, or as atoms 1 and 2 of its SMILES, and one step's rate isn't a film's etch rate. The functionals' values are def2-TZVPD single points by PySCF 2.15.1, in SMD water unless another continuum is named, on B3LYP-D4's structures, which a learned potential proposed, and with B3LYP-D4's vibrations. Any CCSD(T) is Psi4 1.11's DLPNO, with MP2's correction to the basis limit and ωB97M-V's solvation. The separate reactants are the cluster alone, and the etchant with its waters, each at 1 mol/L but for water, which is pure. Every method's barrier is along the path whose top is the lowest found by ωB97M-V, though it may start from a minimum beside that path, and every method's highest free energy is on that same path, which needn't be the lowest by the other methods. These calculations missed their check against measurements. ωB97M-V's barriers are 13 kJ/mol (17%) off on average for molecules in water, and order 49 of 53 clearly different pairs rightly, but its differences are about as far off as the measured ones are large. Against films' etch rates it's 27 kJ/mol (30%) off for Si, Ge and their compounds, and 44 (54%) too low for metals' oxides. It orders only 24 of 35 clear pairs of films rightly, and wrongly makes nitride faster than silica in dilute HF, and Ge slower than Si in H₂O₂.", "A metal starts with at most four neighbours here, fewer than it has in many solids, and so may react far more easily than its film. Its levels include its uptake of water, which is taken to be fast, so they aren't like for like with a nonmetal's. It can take up only the case's own few waters, which it shares with any second metal, so it may still have too few.", "The etchant's parts start together, and the cost of bringing them together from a dilute bath is left out."], "members": [{"member": "Ga(OH)₂(H₂O)–OGa(OH)₂(H₂O)", "note": "Binding first. Its zero leaves out the coming together of HF and HF from a dilute bath, whose free energy is +4 kJ/mol by ωB97M-V at 1 mol/L, from three waters round each. The cluster's form has OH(Ga) and OH(Ga)(Ga) in place of the named form's O(Ga)(Ga) and OH₂(Ga), since none was found that is clearly lower by ωB97M-V.", "ωB97M-V": 38.5, "PBE0-D3(BJ)": 39.5, "r²SCAN-D4": 32.8, "LC-ωPBE-D3(BJ)": 41.3, "ωB97M-V in C-PCM": 43.9}, {"member": "In(OH)₂(H₂O)–OIn(OH)₂(H₂O)", "note": "Binding first. Its zero leaves out the coming together of HF and HF from a dilute bath, whose free energy is +4 kJ/mol by ωB97M-V at 1 mol/L, from three waters round each. The cluster's form has OH(In) and OH(In)(In) in place of the named form's O(In)(In) and OH₂(In), since none was found that is clearly lower by ωB97M-V.", "ωB97M-V": 42.4, "PBE0-D3(BJ)": 36.8, "r²SCAN-D4": 39.5, "LC-ωPBE-D3(BJ)": 39.1, "ωB97M-V in C-PCM": 48.4}], "agreement": {"margin": 4.0, "all methods": {"on_each_member's_sign": {"agree": 2, "disagree": 0}, "on_each_pair's_order": {"agree": 0, "disagree": 0, "too_close_to_tell": 1}}, "PBE0-D3(BJ) against ωB97M-V": {"on_each_member's_sign": {"agree": 2, "disagree": 0}, "on_each_pair's_order": {"agree": 0, "disagree": 0, "too_close_to_tell": 1}, "mean_difference": -2.3, "mean_absolute_difference_as_percent_of_the_mean_size": 8.2, "mean_absolute_difference_in_changes_between_members_as_percent_of_their_mean_size": null}, "r²SCAN-D4 against ωB97M-V": {"on_each_member's_sign": {"agree": 2, "disagree": 0}, "on_each_pair's_order": {"agree": 0, "disagree": 0, "too_close_to_tell": 1}, "mean_difference": -4.3, "mean_absolute_difference_as_percent_of_the_mean_size": 10.6, "mean_absolute_difference_in_changes_between_members_as_percent_of_their_mean_size": null}, "LC-ωPBE-D3(BJ) against ωB97M-V": {"on_each_member's_sign": {"agree": 2, "disagree": 0}, "on_each_pair's_order": {"agree": 0, "disagree": 0, "too_close_to_tell": 1}, "mean_difference": -0.25, "mean_absolute_difference_as_percent_of_the_mean_size": 7.5, "mean_absolute_difference_in_changes_between_members_as_percent_of_their_mean_size": null}, "ωB97M-V in C-PCM against ωB97M-V": {"on_each_member's_sign": {"agree": 2, "disagree": 0}, "on_each_pair's_order": {"agree": 0, "disagree": 0, "too_close_to_tell": 1}, "mean_difference": 5.7, "mean_absolute_difference_as_percent_of_the_mean_size": 14.1, "mean_absolute_difference_in_changes_between_members_as_percent_of_their_mean_size": null}}}, {"quantity": "the path's highest free energy above the separate reactants at 25 °C, in kJ/mol", "methods_and_checks": ["Each cluster is a free molecule, whose name gives the bond that breaks after a dash, or as atoms 1 and 2 of its SMILES, and one step's rate isn't a film's etch rate. The functionals' values are def2-TZVPD single points by PySCF 2.15.1, in SMD water unless another continuum is named, on B3LYP-D4's structures, which a learned potential proposed, and with B3LYP-D4's vibrations. Any CCSD(T) is Psi4 1.11's DLPNO, with MP2's correction to the basis limit and ωB97M-V's solvation. The separate reactants are the cluster alone, and the etchant with its waters, each at 1 mol/L but for water, which is pure. Every method's barrier is along the path whose top is the lowest found by ωB97M-V, though it may start from a minimum beside that path, and every method's highest free energy is on that same path, which needn't be the lowest by the other methods. These calculations missed their check against measurements. ωB97M-V's barriers are 13 kJ/mol (17%) off on average for molecules in water, and order 49 of 53 clearly different pairs rightly, but its differences are about as far off as the measured ones are large. Against films' etch rates it's 27 kJ/mol (30%) off for Si, Ge and their compounds, and 44 (54%) too low for metals' oxides. It orders only 24 of 35 clear pairs of films rightly, and wrongly makes nitride faster than silica in dilute HF, and Ge slower than Si in H₂O₂.", "A metal starts with at most four neighbours here, fewer than it has in many solids, and so may react far more easily than its film. Its levels include its uptake of water, which is taken to be fast, so they aren't like for like with a nonmetal's. It can take up only the case's own few waters, which it shares with any second metal, so it may still have too few.", "The etchant's parts start together, and the cost of bringing them together from a dilute bath is left out."], "members": [{"member": "Ga(OH)₂(H₂O)–OGa(OH)₂(H₂O)", "ωB97M-V": -11.7, "PBE0-D3(BJ)": 1.1, "r²SCAN-D4": -25.3, "LC-ωPBE-D3(BJ)": -2.8, "ωB97M-V in C-PCM": -16.3}, {"member": "In(OH)₂(H₂O)–OIn(OH)₂(H₂O)", "ωB97M-V": -82.7, "PBE0-D3(BJ)": -60.7, "r²SCAN-D4": -90.0, "LC-ωPBE-D3(BJ)": -72.7, "ωB97M-V in C-PCM": -102.1}], "agreement": {"margin": 4.0, "all methods": {"on_each_member's_sign": {"agree": 1, "disagree": 0, "too_close_to_tell": 1}, "on_each_pair's_order": {"agree": 1, "disagree": 0}}, "PBE0-D3(BJ) against ωB97M-V": {"on_each_member's_sign": {"agree": 1, "disagree": 0, "too_close_to_tell": 1}, "on_each_pair's_order": {"agree": 1, "disagree": 0}, "mean_difference": 17.4, "mean_absolute_difference_as_percent_of_the_mean_size": 36.9, "mean_absolute_difference_in_changes_between_members_as_percent_of_their_mean_size": 13.0}, "r²SCAN-D4 against ωB97M-V": {"on_each_member's_sign": {"agree": 2, "disagree": 0}, "on_each_pair's_order": {"agree": 1, "disagree": 0}, "mean_difference": -10.4, "mean_absolute_difference_as_percent_of_the_mean_size": 22.1, "mean_absolute_difference_in_changes_between_members_as_percent_of_their_mean_size": 8.9}, "LC-ωPBE-D3(BJ) against ωB97M-V": {"on_each_member's_sign": {"agree": 1, "disagree": 0, "too_close_to_tell": 1}, "on_each_pair's_order": {"agree": 1, "disagree": 0}, "mean_difference": 9.45, "mean_absolute_difference_as_percent_of_the_mean_size": 20.0, "mean_absolute_difference_in_changes_between_members_as_percent_of_their_mean_size": 1.5}, "ωB97M-V in C-PCM against ωB97M-V": {"on_each_member's_sign": {"agree": 2, "disagree": 0}, "on_each_pair's_order": {"agree": 1, "disagree": 0}, "mean_difference": -12.0, "mean_absolute_difference_as_percent_of_the_mean_size": 25.4, "mean_absolute_difference_in_changes_between_members_as_percent_of_their_mean_size": 20.8}}}]}